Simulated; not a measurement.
{"reaction": "SiH(CH3)3 + CH3OH → SiH(CH3)2(OCH3) + CH4", "what": "Protolysis in the gas: the CH3O of CH3OH takes the place of CH3 on Si, and that leaves with its H.", "about": "One reaction of two uncharged molecules in the gas. The first is a precursor for atomic layer or chemical vapour deposition, a fragment of one or the product of its earlier exchanges, and the other a co-reactant, etchant, by-product or radical that it may meet. Such reactions run where doses overlap, and are only analogues of those on a surface. The reaction was listed by rule, so the same pair may react faster in another way, and its molecules may never have been made. Each is taken as a monomer, though some, such as BH3 and many of Al's, dimerise. Formulas show which atoms are joined, and no multiple bonds.", "method": {"program": "PySCF 2.15.1, in Gaussian basis sets with density fitting. Elements beyond Kr have scalar-relativistic core potentials, and lighter ones no relativity.", "search": "The learned potential OrbMol-v2 searched each molecule's shapes, conformers and spins. It sought the path from random guesses with the bonds half made, and by drawing the free molecules together, and followed each saddle down on both sides. Isomers of one complex are taken to interconvert freely.", "structures": "The lowest few forms of each molecule and the lowest path's saddles were relaxed in ωB97X-D3(BJ), in def2-TZVP with def2-SVP on C and H. So were that path's intermediates, and the reactants' complex and the deepest one where the potential binds them by over 34 kJ/mol, in one whole spin. That functional also gave the harmonic vibrations (by finite differences), the dipoles, the Mayer bond orders and the Hirshfeld charges, whose free atoms are spherical, spin-restricted Hartree–Fock ones.", "energies": "Single points on those structures in def2-TZVPD, with no counterpoise correction. ωB97M-V is the main method, and each molecule has the spin that is lowest in it. Open shells are unrestricted, and so is a singlet saddle, pair's complex or molecule with a partly filled d shell, where ωB97X-D3(BJ) finds that lower. Those states were tested for stability only in that functional, from which the others start. The d⁰ molecules of Cr, Ru and Os were tested too, unless a doubt says otherwise, but are taken as open shells only where all four functionals prefer that by 8 kJ/mol or more, since exact exchange favours it. Other singlet molecules are restricted and untested. r²SCAN has no exact exchange, and usually puts barriers too low. Spin–orbit coupling is left out, but for the levels of free O, OH and halogen atoms, which are from separate first-order PBE0 runs in our DFT code.", "CCSD(T)": "On restricted Hartree–Fock orbitals with a frozen core, in def2-TZVPP, plus MP2's change on going to def2-QZVPP. It isn't extrapolated to a complete basis. Transition metals' outer s and p shells, and the d shells of Ga to Br and In to I, are correlated in these valence bases with no counterpoise correction, which overbinds their saddles and complexes (by up to 26 kJ/mol, or 39%, in a few tests in MP2).", "thermal_terms": "Ideal gases at 1 bar, of rigid rotors with unscaled harmonic vibrations, each in one conformer. The entropy of modes under about 100 cm⁻¹ is damped by Grimme's formula. All the methods share these terms.", "rates": "Transition-state theory from the free reactants over each saddle, with Eckart's tunnelling. That is in series with their meeting, as hard spheres 5 Å across, and with the products' parting, by detailed balance with such a meeting (or for a single product, with its falling apart at kT/h). They're forward rates, in the limit of high pressure, with any complex in a steady state. An error of 10 kJ/mol changes one eightfold at 300 °C. The shared entropies' error can be tenfold too, and isn't in the spread."}, "known_errors": ["Against measurements on small molecules, ωB97M-V missed three of our five marks. Its reaction enthalpies are off by 7 kJ/mol on average (8%) in 27 cases with no transition metal, which passed, and by 20 (24%) in 14 with one, which missed. Its 16 rates of abstraction are off threefold on average, which passed. Its 12 other rates are off twentyfold, and their changes between like cases by 106%, which missed. The worst are its only two of transition metals: Ti(NMe2)4 with NH3 is ten million times too slow, for no known reason, and Fe(CO)4 with H2, which changes spin, 20,000 times too fast. Its 20 activation energies are off by 7 kJ/mol (42%), which missed. In that order CCSD(T), which lacks that Ti case, is off by 6%, 16%, elevenfold, eightfold and 21%. Four more cases have no calculated rate. Nearly all the rates are of silanes and germanes, and none is of Mo, W, Ru, Rh or Ir, nor of an exchange between centres, a silylation, an addition to an oxo or a transfer of O.", "In 47 random cases with a rate, most of them small, a separate search from other random starts gave one over ten times higher in 1 (2%), by 300,000 times, and over ten times lower in 2.", "DFT refines only the potential's lowest saddle for a stage, unless that fails. "], "molecules": {"SiH(CH3)3": {"spin": "singlet", "reacting_bonds": ["Si–C 1.87 Å, order 1.11"], "charges_e": ["Si +0.36"], "dipole_D": 0.64, "symmetry_number": 3}, "CH3OH": {"spin": "singlet", "reacting_bonds": ["H–O 0.96 Å, order 0.98"], "dipole_D": 1.78, "symmetry_number": 1}, "SiH(CH3)2(OCH3)": {"spin": "singlet", "reacting_bonds": ["Si–O 1.65 Å, order 1.12"], "charges_e": ["Si +0.41"], "dipole_D": 0.95, "symmetry_number": 1}, "CH4": {"spin": "singlet", "reacting_bonds": ["H–C 1.10 Å, order 1.00"], "dipole_D": 0.0, "symmetry_number": 12}}, "reaction_enthalpy_at_298_K_kJ_mol": {"ωB97M-V": -106.1, "PW6B95-D3(BJ)": -107.1, "PBE0-D3(BJ)": -98.7, "r²SCAN-D4": -108.4, "CCSD(T)": -106.7, "range": "9.7 kJ/mol, 9% of their mean size", "signs": "agree"}, "of_which_zero_point_kJ_mol": -2.1, "reaction_entropy_at_298_K_J_mol_K": -8.1, "ωB97M-V_reaction_free_energy_at_1_bar_kJ_mol": {"100 °C": -102.7, "200 °C": -101.1, "300 °C": -99.5, "400 °C": -97.6}, "paths": [{"whole_spin": "singlet", "tries": 128, "path": "The lowest found. A lower one may exist.", "stages": [{"saddle_between": "the reactants' complex and the products' complex, by descents on the potential, whose saddle is like this one", "imaginary_mode_cm-1": "1037i", "enthalpy_over_the_free_reactants_at_298_K_kJ_mol": {"ωB97M-V": 170.7, "PW6B95-D3(BJ)": 172.2, "PBE0-D3(BJ)": 165.6, "r²SCAN-D4": 159.6, "CCSD(T)": 176.4, "range": "16.8 kJ/mol, 10% of their mean size", "signs": "agree"}, "of_which_zero_point_kJ_mol": -4.2, "entropy_at_298_K_J_mol_K": -154.2, "parting": ["Si–C 2.24 Å, order 0.64", "H–O 1.10 Å, order 0.57"], "forming": ["Si–O 1.87 Å, order 0.62", "H–C 1.52 Å, order 0.33"], "charge_on_the_first_reactants_atoms_e": -0.13, "structure_Å": "C 0.00 0.00 0.00; H -0.92 0.23 -0.56; H -0.31 -0.02 1.06; H 0.31 -1.03 -0.26; Si 1.18 1.51 -1.17; H 2.37 2.35 -1.61; C 1.07 0.39 -2.67; H 1.86 -0.38 -2.62; H 0.10 -0.13 -2.76; H 1.25 0.98 -3.58; C -0.12 2.84 -0.97; H -1.15 2.46 -1.03; H 0.02 3.61 -1.74; H -0.01 3.34 0.01; C 2.68 2.26 1.19; H 3.15 2.99 0.51; H 1.88 2.75 1.75; H 3.44 1.86 1.88; O 2.17 1.19 0.39; H 1.22 0.67 0.60"}]}], "rates": {"°C": [100, 200, 300, 400], "log10_rate_constant_cm3_per_molecule_and_s": {"ωB97M-V": [-38.1, -33.1, -29.8, -27.4], "PW6B95-D3(BJ)": [-38.3, -33.2, -29.9, -27.5], "PBE0-D3(BJ)": [-37.4, -32.5, -29.3, -27.0], "r²SCAN-D4": [-36.6, -31.9, -28.7, -26.5], "CCSD(T)": [-38.9, -33.7, -30.3, -27.8], "range": [2.3, 1.8, 1.6, 1.3]}, "ωB97M-V_log10_chance_per_collision": [-28.8, -23.8, -20.5, -18.2], "ωB97M-V_limited_at_300_°C_by": "a saddle", "ωB97M-V_tunnelling_factor_at_the_highest_saddle": [2.2, 1.6, 1.4, 1.2]}, "run_times": ["search over shapes, conformers and spins, with the learned potential OrbMol-v2, 4 runs (5 to 15 atoms): 9 to 36 s each on 4 vCPUs (AMD EPYC, Intel Xeon).", "ωB97X-D3(BJ) relaxations and vibrations, and single points in four functionals, in PySCF, 3 runs (5 to 14 atoms): 15 to 213 s each on 4 vCPUs (AMD EPYC).", "ωB97X-D3(BJ) relaxations and vibrations, and single points in four functionals, in PySCF (15 atoms): 354 s on 8 vCPUs (AMD EPYC).", "search for a reaction's path, with the learned potential OrbMol-v2, 2 runs (20 atoms): 471 to 582 s each on 16 vCPUs (AMD EPYC, Intel Xeon).", "ωB97X-D3(BJ) saddle search and vibrations, and single points in four functionals, in PySCF (20 atoms): 555 s on 8 vCPUs (AMD EPYC).", "CCSD(T) in a triple-zeta basis, and MP2 in that and a quadruple-zeta one, in PySCF, 2 runs (15 to 20 atoms): 708 to 2,496 s each on 16 vCPUs (AMD EPYC, Intel Xeon).", "CCSD(T) in a triple-zeta basis, and MP2 in that and a quadruple-zeta one, in PySCF (14 atoms): 525 s on 8 vCPUs (Intel Xeon).", "CCSD(T) in a triple-zeta basis, and MP2 in that and a quadruple-zeta one, in PySCF, 2 runs (5 to 6 atoms): 7 to 21 s each on 4 vCPUs (AMD EPYC)."]}